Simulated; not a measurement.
{"reaction": "HN(CH3)2 + Si(NH2)(OSiH3)3 → NH3 + Si(OSiH3)3(N(CH3)2)", "site": "Si(NH2)(OSiH3)3 stands for an amino group on oxide. The surface is silicon oxynitride.", "what": "Exchange. It breaks H–N and Si–N, and makes H–N and Si–N.", "about": "In area-selective deposition, unwanted growth often starts at a few sites or flaws of the surface that should stay bare. This is one first reaction at such a site, of a precursor, a fragment of one, an inhibitor, a co-reactant or a by-product. The second reactant is a small molecule that stands for one site of a surface, and its other groups only cap the bonds that would go on into the solid. It's free in the gas, so it lacks the solid's stiffness, crowding and neighbouring sites, and a cap that bends round and binds can set a value or a trend. Each molecule is taken as a monomer, though some dimerise, as many of Al's do. The entropies and rates are those of two free molecules, so they don't give a chance of sticking to a surface. The reaction was listed by rule, so the same pair may react faster in another way, and its molecules may never have been made. A complex may be held by a cap, and needn't be the lowest. Formulas show which atoms were joined at the start, and no multiple bonds.", "method": {"program": "PySCF 2.15.1, in Gaussian basis sets with density fitting. Elements beyond Kr have scalar-relativistic core potentials, and lighter ones no relativity.", "search": "The learned potential OrbMol-v2 searched each molecule's shapes, conformers and spins. It sought the path from random guesses with the bonds half made, and by drawing the free molecules together, and followed each saddle down on both sides. Isomers of one complex are taken to interconvert freely.", "structures": "The lowest few forms of each molecule and the lowest path's saddles were relaxed in ωB97X-D3(BJ), in def2-TZVP with def2-SVP on C and H. So were that path's intermediates, and the reactants' complex and the deepest one where the potential binds them by over 34 kJ/mol, in one whole spin. That functional also gave the harmonic vibrations (by finite differences), the dipoles, the Mayer bond orders and the Hirshfeld charges, whose free atoms are spherical, spin-restricted Hartree–Fock ones.", "energies": "Single points on those structures in def2-TZVPD, with no counterpoise correction. ωB97M-V is the main method, and each molecule has the spin that is lowest in it. Open shells are unrestricted, and so is a singlet saddle, pair's complex or molecule with a partly filled d shell, where ωB97X-D3(BJ) finds that lower. Those states were tested for stability only in that functional, from which the others start. The d⁰ molecules of Cr, Ru and Os were tested too, unless a doubt says otherwise, but are taken as open shells only where all four functionals prefer that by 8 kJ/mol or more, since exact exchange favours it. Other singlet molecules are restricted and untested. r²SCAN has no exact exchange, and usually puts barriers too low. Spin–orbit coupling is left out, but for the levels of free O, OH and halogen atoms, which are from separate first-order PBE0 runs in our DFT code.", "thermal_terms": "Ideal gases at 1 bar, of rigid rotors with unscaled harmonic vibrations, each in one conformer. The entropy of modes under about 100 cm⁻¹ is damped by Grimme's formula. All the methods share these terms.", "rates": "Transition-state theory from the free reactants over each saddle, with Eckart's tunnelling. That is in series with their meeting, as hard spheres 5 Å across, and with the products' parting, by detailed balance with such a meeting (or for a single product, with its falling apart at kT/h). They're forward rates, in the limit of high pressure, with any complex in a steady state. An error of 10 kJ/mol changes one eightfold at 300 °C. The shared entropies' error can be tenfold too, and isn't in the spread."}, "known_errors": ["Against measurements on small molecules, ωB97M-V missed three of our five marks. Its reaction enthalpies are off by 7 kJ/mol on average (8%) in 27 cases with no transition metal, which passed, and by 20 (24%) in 14 with one, which missed. Its 16 rates of abstraction are off threefold on average, which passed. Its 12 other rates are off twentyfold, and their changes between like cases by 106%, which missed. The worst are its only two of transition metals: Ti(NMe2)4 with NH3 is ten million times too slow, for no known reason, and Fe(CO)4 with H2, which changes spin, 20,000 times too fast. Its 20 activation energies are off by 7 kJ/mol (42%), which missed. In that order CCSD(T), which lacks that Ti case, is off by 6%, 16%, elevenfold, eightfold and 21%. Four more cases have no calculated rate. Nearly all the rates are of silanes and germanes, and none is of Mo, W, Ru, Rh or Ir, nor of an exchange between centres, a silylation, an addition to an oxo or a transfer of O.", "In 47 random cases with a rate, most of them small, a separate search from other random starts gave one over ten times higher in 1 (2%), by 300,000 times, and over ten times lower in 2.", "DFT refines only the potential's lowest saddle for a stage, unless that fails. ", "No site's model was checked against a measurement on a surface. So a small difference between two sites may be chance."], "molecules": {"HN(CH3)2": {"spin": "singlet", "reacting_bonds": ["H–N 1.01 Å, order 0.98"], "dipole_D": 1.07, "symmetry_number": 1}, "Si(NH2)(OSiH3)3": {"spin": "singlet", "reacting_bonds": ["Si–N 1.70 Å, order 1.31"], "charges_e": ["Si +0.58"], "dipole_D": 1.16, "symmetry_number": 1}, "NH3": {"spin": "singlet", "reacting_bonds": ["H–N 1.01 Å, order 1.00"], "dipole_D": 1.7, "symmetry_number": 3}, "Si(OSiH3)3(N(CH3)2)": {"spin": "singlet", "reacting_bonds": ["Si–N 1.69 Å, order 1.21"], "charges_e": ["Si +0.57"], "dipole_D": 1.27, "symmetry_number": 1}}, "reaction_enthalpy_at_298_K_kJ_mol": {"ωB97M-V": -4.2, "PW6B95-D3(BJ)": -4.1, "PBE0-D3(BJ)": -4.4, "r²SCAN-D4": -3.3, "range": "1.1 kJ/mol, of values near zero", "signs": "agree"}, "of_which_zero_point_kJ_mol": -3.5, "reaction_entropy_at_298_K_J_mol_K": -25.3, "ωB97M-V_reaction_free_energy_at_1_bar_kJ_mol": {"100 °C": 5.7, "200 °C": 8.9, "300 °C": 12.2, "400 °C": 15.5}, "paths": [{"whole_spin": "singlet", "tries": 224, "path": "The lowest found. A lower one may exist.", "stages": [{"saddle_between": "the reactants' complex and the products' complex, by descents on the potential, whose saddle is like this one", "imaginary_mode_cm-1": "1386i", "enthalpy_over_the_free_reactants_at_298_K_kJ_mol": {"ωB97M-V": 87.3, "PW6B95-D3(BJ)": 86.0, "PBE0-D3(BJ)": 76.7, "r²SCAN-D4": 77.5, "range": "10.6 kJ/mol, 13% of their mean size", "signs": "agree"}, "of_which_zero_point_kJ_mol": 0.8, "entropy_at_298_K_J_mol_K": -227.9, "parting": ["H–N 1.27 Å, order 0.45", "Si–N 1.93 Å, order 0.94"], "forming": ["H–N 1.32 Å, order 0.45", "Si–N 1.87 Å, order 0.81"], "charge_on_the_first_reactants_atoms_e": 0.21, "structure_Å": "C 0.00 0.00 0.00; H 1.08 -0.04 0.22; H -0.13 0.48 -0.98; H -0.49 0.62 0.77; N -0.59 -1.34 -0.03; H -1.71 -1.52 -0.61; C -0.50 -2.03 1.26; H 0.55 -2.23 1.54; H -0.96 -1.42 2.05; H -1.03 -2.99 1.20; N -2.03 -2.26 -1.66; H -2.55 -3.12 -1.52; H -2.36 -1.81 -2.50; Si -0.11 -2.40 -1.49; O 1.57 -2.36 -1.13; Si 2.99 -2.22 -0.38; H 2.85 -2.39 1.09; H 3.95 -3.24 -0.88; H 3.57 -0.86 -0.62; O 0.06 -1.61 -2.93; Si 1.45 -1.08 -3.64; H 2.10 -0.02 -2.83; H 1.06 -0.50 -4.95; H 2.42 -2.18 -3.88; O -0.24 -4.04 -1.30; Si 0.98 -5.12 -1.06; H 1.97 -5.09 -2.17; H 0.36 -6.47 -1.01; H 1.67 -4.88 0.23"}], "lowest_complexes_found": [{"what": "the reactants' complex", "enthalpy_over_the_free_reactants_at_298_K_kJ_mol": {"ωB97M-V": -27.2, "PW6B95-D3(BJ)": -26.2, "PBE0-D3(BJ)": -26.1, "r²SCAN-D4": -24.9, "range": "2.3 kJ/mol, 9% of their mean size", "signs": "agree"}, "entropy_at_298_K_J_mol_K": -181.9, "parting": ["H–N 1.01 Å, order 0.95", "Si–N 1.71 Å, order 1.29"], "forming": ["H–N 2.42 Å, order 0.00", "Si–N 3.28 Å, order 0.00"], "charge_on_the_first_reactants_atoms_e": 0.08}]}], "rates": {"°C": [100, 200, 300, 400], "log10_rate_constant_cm3_per_molecule_and_s": {"ωB97M-V": [-29.8, -27.2, -25.4, -24.1], "PW6B95-D3(BJ)": [-29.6, -27.1, -25.3, -24.0], "PBE0-D3(BJ)": [-28.3, -26.0, -24.4, -23.3], "r²SCAN-D4": [-28.4, -26.1, -24.5, -23.3], "range": [1.5, 1.2, 1.0, 0.8]}, "ωB97M-V_log10_chance_per_collision": [-20.4, -17.8, -16.1, -14.8], "ωB97M-V_limited_at_300_°C_by": "a saddle", "ωB97M-V_tunnelling_factor_at_the_highest_saddle": [4.5, 2.3, 1.8, 1.5]}, "doubts": ["Some of these results are doubtful; see the notes after them."], "notes_on_the_results": {"doubts": ["On the potential the singlet saddle's descent towards the reactants stops in a strained form, about 52 kJ/mol over them. The way between the two wasn't sought, so the barrier may be higher."]}, "run_times": ["search over shapes, conformers and spins, with the learned potential OrbMol-v2, 3 runs (4 to 19 atoms): 12 to 65 s each on 4 vCPUs (AMD EPYC, Intel Xeon).", "ωB97X-D3(BJ) relaxations and vibrations, and single points in four functionals, in PySCF, 2 runs (4 to 10 atoms): 16 to 95 s each on 4 vCPUs (AMD EPYC).", "ωB97X-D3(BJ) relaxations and vibrations, and single points in four functionals, in PySCF, 2 runs (19 to 25 atoms): 1,183 to 3,563 s each on 16 vCPUs (AMD EPYC).", "search over shapes, conformers and spins, with the learned potential OrbMol-v2 (25 atoms): 79 s on 16 vCPUs (Intel Xeon).", "search for a reaction's path, with the learned potential OrbMol-v2, 2 runs (29 atoms): 1,239 to 2,327 s each on 16 vCPUs (AMD EPYC).", "ωB97X-D3(BJ) saddle search and vibrations, and single points in four functionals, in PySCF (29 atoms): 2,745 s on 16 vCPUs (AMD EPYC).", "ωB97X-D3(BJ) relaxation of a complex, its vibrations, and single points in four functionals, in PySCF (29 atoms): 7,147 s on 16 vCPUs (Intel Xeon)."]}